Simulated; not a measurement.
{"property": "cleavage with guests", "host": "Cu", "host_structure": "fcc", "plane": "(1 0 0)", "guest": "Ca on Cu sites", "coverage": "3.92 per nm², which is 1 in 4 of the plane's own cells", "series": ["The cleavage of fcc Cu on (1 0 0), with guests on Cu sites, 1 in 4 cells", "The cleavage of fcc Cu on (1 0 0), with Ca on Cu sites"], "definition": "The guests lie in an ordered sheet at the cut. The work of separation is the energy to part the crystal at a cut, per unit area, and so is the sum of the two new faces' energies. The rigid one moves the two sides apart with no atom relaxed, and the traction is its slope with the opening. The relaxed work's change for each guest is the guest's energy on the new face less that in the crystal, which is the segregation energy in Rice and Wang's theory of embrittlement. A negative one weakens the crystal. The number of guests is fixed, as in a fast fracture, and every cell is neutral. The relaxed work takes them from their lowest form in the crystal to their lowest on a face, and the rigid one parts the crystal as it has relaxed around them. The rigid values are those of one cut. The cut one layer further along, or one that leaves the guests on the other half, can be weaker. Other defects of the same atoms in the crystal, such as an interstitial guest beside a vacancy, weren't searched, and may be lower. The z axis is the plane's normal, so a slab's upper face is (1 0 0).", "method": "r²SCAN in VASP 6.6.1 (a patched build), on 32 sites that are 14.3 Å thick, in a cell of 5.05 × 5.05 Å, with about 12.5 Å of vacuum once they're apart. The learned potential PET-MAD ranked the plane's cuts, of which r²SCAN's lowest was taken, and searched the clean faces for a reconstruction in this cell. It then relaxed the guest from the faces' outermost Cu sites, and from each sort of Cu site in the crystal, in 22 relaxations. r²SCAN relaxed the lowest forms, and every value and structure here is DFT's. In the crystal the plane's lattice and the cell's lean were held, and its height relaxed on the coarser mesh, so the traction at no opening isn't quite zero. The guest was given no moment of its own in its relaxations. Proposed forms in which a layer peels off, or a whole dense plane of a clean face slides onto other sites, were left out, since in a metastable crystal they begin another phase. The slab's middle, with 8 of its atoms, was held as in the crystal. The rest was relaxed on 36 k-points, and the energy is on 121 k-points, with Methfessel–Paxton smearing of 0.3 eV and, where its faces differ, a dipole correction. A relaxation had that only if the slab has a gap and its two vacuum levels differ by over 1 eV. The closed cell has the same points in the plane, and its cut was opened by lengthening its third vector, with fewer points along that as it opens, which can move the curve's tail by up to 3% of the work. All values are from plane waves to 600 eV and the PAW datasets Cu_GW and Ca_sv_GW. Stresses were corrected for the basis's Pulay stress. The clean cells were run without spin. PBEsol, RPBE and r²SCAN+rVV10 repeated the key energies, and the traction at r²SCAN's peak, as single points on its structures, strained to their own lattices, but for r²SCAN+rVV10, which is on r²SCAN's. The other functionals had the starting moments of r²SCAN's magnetic states, and tried no others. Bader's charges are from critic2. Neighbours are listed out to 3.08 Å, or to 1.22 times the nearest one's distance if that is more, and gaps are those on the k-mesh. There is no spin–orbit coupling, zero-point motion or temperature.", "known_errors": "On the cases calculated so far, the main method missed its check against published measurements, most of them taken from abstracts or at second hand: against solutes' measured enthalpies of segregation to elements' surfaces, the sign was right in 63 of 69. The size was off by 85% (0.33 eV) at the median of 30, and typically 1.7 times the measured one, and the order was right in 87% of the pairs whose measurements differ by over 30%. In a few tests, a finer k-mesh, a thicker slab or single points in a second code, our DFT code, moved a guest's change in the relaxed work by about 0.01 eV, or under 1% of its cell's work. A harder search of 9 random cases moved none by over 0.01 eV. Those forms are included, but a face, or a guest on a site, may have a lower one too. The changes in the rigid work and the traction depend far more on the guest's form, and on how it lies to the cut: with N in AlN, two equally low forms give the first as 0.0 and −1.0 eV. ", "change_in_the_relaxed_work_eV_per_guest": {"r2SCAN": -2.68, "PBEsol": -2.58, "RPBE": -2.1, "r2SCAN+rVV10": -2.81}, "agreement_on_that_change": "The methods agree on the sign. They span 0.71 eV, or 28% of their mean size.", "change_in_the_relaxed_work_percent": {"r2SCAN": -48.4, "PBEsol": -44.6, "RPBE": -50.1, "r2SCAN+rVV10": -43.3}, "change_in_the_rigid_work_eV_per_guest": {"r2SCAN": -1.06, "PBEsol": -1.07, "RPBE": -0.82, "r2SCAN+rVV10": -1.15}, "change_in_the_peak_traction_percent": {"r2SCAN": -23.2, "PBEsol": -23.8, "RPBE": -24.5, "r2SCAN+rVV10": -22.4}, "agreement_on_the_traction's_change": "The methods agree on the sign. They span 2.1 percentage points, or 9% of their mean size.", "relaxed_work_of_separation_J_per_m2": {"with_guests": {"r2SCAN": 1.796, "PBEsol": 2.02, "RPBE": 1.242, "r2SCAN+rVV10": 2.31}, "clean": {"r2SCAN": 3.48, "PBEsol": 3.64, "RPBE": 2.49, "r2SCAN+rVV10": 4.07}}, "peak_traction_GPa": {"with_guests": {"r2SCAN": 18.1, "PBEsol": 19.0, "RPBE": 13.8, "r2SCAN+rVV10": 19.6}, "clean": {"r2SCAN": 23.5, "PBEsol": 24.9, "RPBE": 18.2, "r2SCAN+rVV10": 25.2}}, "cut": {"bonds_broken_in_the_cell": "16 Cu–Cu of 2.53 Å", "outermost_atoms": "4 Cu on both faces", "gap_between_its_atomic_planes_ang": 1.79}, "perfect_crystal_r2SCAN": {"space_group": "Fm-3m (225)", "conventional_cell_to_which_the_indices_refer": {"a_ang": 3.573}, "atoms": [{"element": "Cu", "neighbours_ang": "12 Cu at 2.527", "bader_charge_e": 0.0}]}, "guest_in_the_crystal_r2SCAN": {"distance_from_the_cut's_middle_ang": 1.0, "neighbours_ang": "4 Cu at 2.527, 8 Cu at 2.723", "bader_charge_e": 1.18, "expansion_along_the_normal_on_the_coarser_mesh_ang": 0.45, "that_on_the_finer_mesh_estimated_from_its_remaining_stress_ang": 0.43, "starts_on_the_coarser_mesh": [{"start": "one of the search's", "ended": "as the one given"}], "structure": {"cell_ang": [[5.053, 0.0, 0.0], [0.0, 5.053, 0.0], [0.0, 0.0, 14.747]], "atoms_ang": ["Cu 1.309 1.309 1.075", "Cu 2.527 2.527 2.942", "Cu 3.799 3.799 4.660", "Cu 5.053 5.053 6.452", "Cu 6.308 6.308 8.243", "Cu 7.580 7.580 9.961", "Cu 8.798 8.798 11.828", "Cu 1.309 3.744 1.075", "Cu 2.527 5.053 2.861", "Cu 3.799 6.308 4.660", "Cu 5.053 7.580 6.452", "Cu 6.308 8.853 8.243", "Cu 7.580 10.107 10.042", "Cu 8.798 11.416 11.828", "Cu 10.107 12.634 13.825", "Cu 3.744 1.309 1.075", "Cu 5.053 2.527 2.861", "Cu 6.308 3.799 4.660", "Cu 7.580 5.053 6.452", "Cu 8.853 6.308 8.243", "Cu 10.107 7.580 10.042", "Cu 11.416 8.798 11.828", "Cu 12.634 10.107 13.825", "Cu 3.744 3.744 1.075", "Cu 5.053 5.053 2.804", "Cu 6.308 6.308 4.660", "Cu 7.580 7.580 6.452", "Cu 8.853 8.853 8.243", "Cu 10.107 10.107 10.099", "Cu 11.416 11.416 11.828", "Cu 12.634 12.634 13.825", "Ca 10.107 10.107 13.825"]}}, "guest_on_a_face_r2SCAN": {"face": "upper", "height_over_the_host's_outermost_atom_ang": 1.03, "neighbours_ang": "2 Cu at 2.788, 2 Cu at 2.801, 1 Cu at 3.329, 2 Cu at 3.363, 1 Cu at 3.396", "bader_charge_e": 1.36, "work_function_eV": {"upper_face": 2.37, "lower_face": 4.53}, "starts_on_the_coarser_mesh": [{"start": "one of the search's", "ended": "as the one given"}], "structure": {"cell_ang": [[5.053, 0.0, 0.0], [0.0, 5.053, 0.0], [0.0, 0.0, 25.0]], "atoms_ang": ["Cu 1.266 1.265 6.295", "Cu 2.527 2.526 8.028", "Cu 3.791 3.790 9.821", "Cu 5.054 5.054 11.610", "Cu 6.317 6.317 13.397", "Cu 7.579 7.582 15.178", "Cu 8.849 8.849 16.968", "Cu 1.266 3.788 6.295", "Cu 2.527 5.053 8.024", "Cu 3.791 6.316 9.821", "Cu 5.054 7.580 11.610", "Cu 6.317 8.844 13.397", "Cu 7.578 10.105 15.178", "Cu 8.848 11.366 16.954", "Cu 10.091 12.612 18.629", "Cu 3.789 1.265 6.295", "Cu 5.054 2.526 8.024", "Cu 6.317 3.790 9.821", "Cu 7.580 5.054 11.610", "Cu 8.844 6.317 13.397", "Cu 10.109 7.583 15.178", "Cu 11.361 8.852 16.980", "Cu 12.655 10.123 18.629", "Cu 3.789 3.788 6.295", "Cu 5.054 5.053 8.026", "Cu 6.317 6.316 9.821", "Cu 7.580 7.580 11.610", "Cu 8.844 8.844 13.397", "Cu 10.108 10.106 15.197", "Cu 11.365 11.365 16.968", "Cu 12.623 12.645 18.788", "Ca 10.135 10.078 19.821"]}}, "clean_slab_r2SCAN": {"work_function_eV": 4.56, "largest_move_from_the_crystal's_sites_ang": 0.03}, "rigid_opening_with_guests_r2SCAN": {"columns": ["opening_ang", "energy_J_per_m2", "traction_GPa"], "rows": ["0 | 0.0 | 0.43", "0.25 | 0.189 | 13.3", "0.45 | 0.499 | 17.3", "0.61 | 0.783 | 18.0", "0.65 | 0.854 | 18.1", "0.9 | 1.285 | 16.5", "1.4 | 1.96 | 10.7", "2.2 | 2.529 | 4.29", "apart | 2.85 | –"]}, "rigid_opening_clean_r2SCAN": {"columns": ["opening_ang", "energy_J_per_m2", "traction_GPa"], "rows": ["0 | 0.0 | 0.1", "0.25 | 0.249 | 17.7", "0.45 | 0.664 | 22.7", "0.58 | 0.967 | 23.5", "0.65 | 1.13 | 23.3", "0.9 | 1.684 | 20.7", "1.4 | 2.515 | 12.8", "2.2 | 3.167 | 4.8", "apart | 3.513 | –"]}, "run_times": ["r²SCAN relaxation of the crystal, in VASP (1 atoms): 227 s on 16 vCPUs (AMD EPYC).", "a search of cuts and their faces on the learned potential PET-MAD (8 atoms): 60 s on 16 vCPUs (AMD EPYC).", "r²SCAN relaxation of a slab, in VASP (8 atoms): 139 s on 16 vCPUs (AMD EPYC).", "r²SCAN relaxation of a slab, from a shake, in VASP (8 atoms): 301 s on 16 vCPUs (AMD EPYC).", "a search of faces in a wider cell on the learned potential PET-MAD (32 atoms): 388 s on 16 vCPUs (AMD EPYC).", "r²SCAN relaxation of a slab, in VASP, 2 runs (32 atoms): 767 to 834 s each on 32 vCPUs (AMD EPYC).", "r²SCAN relaxation of a slab, from a shake, in VASP (32 atoms): 2,096 s on 32 vCPUs (AMD EPYC).", "a search of a guest's sites on the learned potential PET-MAD (32 atoms): 100 s on 16 vCPUs (Intel Xeon).", "r²SCAN single point of the closed cell, in VASP, 3 runs (32 atoms): 575 to 689 s each on 32 vCPUs (AMD EPYC).", "r²SCAN single point of a slab, in VASP, 4 runs (32 atoms): 613 to 3,669 s each on 32 vCPUs (AMD EPYC, Intel Xeon).", "r²SCAN single point of a partly opened cut, in VASP, 14 runs (32 atoms): 425 to 800 s each on 32 vCPUs (AMD EPYC, Intel Xeon).", "PBEsol relaxation of the crystal, in VASP (1 atoms): 38 s on 16 vCPUs (AMD EPYC).", "PBEsol single point of the closed cell, in VASP, 2 runs (32 atoms): 482 to 505 s each on 32 vCPUs (AMD EPYC, Intel Xeon).", "PBEsol single point of a slab, in VASP, 4 runs (32 atoms): 492 to 1,097 s each on 32 vCPUs (AMD EPYC).", "PBEsol single point of a partly opened cut, in VASP, 2 runs (32 atoms): 432 to 573 s each on 32 vCPUs (AMD EPYC).", "RPBE relaxation of the crystal, in VASP (1 atoms): 43 s on 16 vCPUs (AMD EPYC).", "RPBE single point of the closed cell, in VASP, 2 runs (32 atoms): 410 to 772 s each on 32 vCPUs (AMD EPYC).", "RPBE single point of a slab, in VASP, 4 runs (32 atoms): 550 to 885 s each on 32 vCPUs (AMD EPYC, Intel Xeon).", "RPBE single point of a partly opened cut, in VASP, 2 runs (32 atoms): 307 to 623 s each on 32 vCPUs (AMD EPYC, Intel Xeon).", "r²SCAN+rVV10 single point of the closed cell, in VASP, 2 runs (32 atoms): 829 to 1,929 s each on 32 vCPUs (AMD EPYC, Intel Xeon).", "r²SCAN+rVV10 single point of a slab, in VASP, 4 runs (32 atoms): 971 to 3,502 s each on 32 vCPUs (AMD EPYC, Intel Xeon).", "r²SCAN+rVV10 single point of a partly opened cut, in VASP, 2 runs (32 atoms): 840 to 972 s each on 32 vCPUs (AMD EPYC).", "r²SCAN relaxation of the crystal with its guest, in VASP (32 atoms): 878 s on 32 vCPUs (AMD EPYC)."]}